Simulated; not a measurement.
{"material": "I4₁/amd BaCu₂O₂(001) on Fm-3m GeTe(100)", "family": "junctions of semiconductors and insulators", "design": {"substrate": "GeTe Fm-3m", "film": "BaCu2O2", "fit": 1}, "method": "One abrupt interface between two stoichiometric slabs in vacuum, at 0 K, with the film strained to the substrate. Indices are on the axes of each space group's standard setting. Each crystal was relaxed beforehand in r²SCAN+rVV10 in VASP. The learned potential PET-MAD ranked its faces and endings, and with D3 chose the arrangement, and but for magnetic metals and some other magnets set the film's thinning and inner displacements and each slab's far face, which DFT holds as they are. r²SCAN+rVV10 in our DFT code (PAW, 480 eV, dipole correction) relaxed up to 6 Å on each side of the interface, and the same atoms of each slab alone, for up to three pairs of endings. The values are those of the pair with the highest work of separation less the cost of its two cuts, which is the potential's less what the bare slabs gain in DFT. Band edges are those of the unstrained bulk crystals in HSE06, plus any spin–orbit shift from r²SCAN in VASP, lined up by the atoms' potentials in each slab's middle, and followed to the interface along any field there.", "check_against_measurements": {"summary": "The valence offsets were compared with published measurements on 103 pairs, whatever face was measured, and the conduction offsets on 40, many of them derived from measured gaps. They were 0.91 and 0.93 eV off (root mean square). Half of the valence offsets were within 0.38 eV, but 19 missed by over 1 eV, and the worst by 3.9 eV. Sorted afterwards, those with a face that is said to be made neutral by a partly filled plane, or with a warning of a field, did no better than predicting no change, and those with a gap of over 6 eV were about 1.2 eV off. The work and the dipole are unchecked. About a fifth of the library was added after this comparison: most of its magnets, ordered alloys and semimetals, every crystal of over 24 atoms, and those with Pr, Nd or a noble gas.", "properties": {"valence offset": {"bar": "missed, with a mean error in a change of 0.92 eV, against a bar of 0.35 and 1.76 for predicting no change", "least_change_taken_as_resolved": "0.95 eV"}, "conduction offset": {"bar": "missed, with a mean error in a change of 0.70 eV, against a bar of 0.35 and 1.42 for predicting no change", "least_change_taken_as_resolved": "0.95 eV"}}}, "known_limit": "Our DFT code often warns that a k-mesh, which is shifted off Γ, lacks the crystal's symmetry. For 107 bulk crystals with that warning, the HSE06 gaps were within 0.1 eV of VASP's. Its effect on the slabs is untested.", "warnings": ["Spin–orbit coupling may close or invert GeTe's gap, which these edges don't allow for, so they may be out by a few tenths of an eV.", "Nothing tests how far the two crystals would react in time, or whether this interface could be grown. Other faces, endings or oxygen contents can give very different values."], "caution": "Some of these results are doubtful; see the notes after them.", "substrate": {"formula": "GeTe", "space_group": "Fm-3m", "lattice_lengths_A": [5.945, 5.945, 5.945], "face": "(100)", "cells_in_the_ending": 1, "outer_planes_before_relaxing": "GeTe, GeTe at 3.0 Å", "on_the_relaxed_bare_face": "each element's outermost atom lies at a depth of 0.0 Å for Te and 0.2 Å for Ge", "hse06_gap_eV": 0.28, "r2scan_rvv10_gap_without_spin_orbit_coupling_eV": 0.12, "spin_orbit_coupling_included": true, "bare_ionisation_energy_eV": 4.32, "bare_electron_affinity_eV": 4.04}, "film": {"formula": "BaCu2O2", "space_group": "I4_1/amd", "lattice_lengths_A": [5.693, 5.693, 10.027], "face": "(001)", "cells_in_the_ending": 1, "outer_planes_before_relaxing": "Cu, BaO₂ at 1.3 Å, Cu₂ at 2.5 Å (the cut goes through a plane of Cu₂, and leaves it partly filled, with Cu)", "on_the_relaxed_bare_face": "each element's outermost atom lies at a depth of 0.0 Å for O, 0.0 Å for Ba and 0.1 Å for Cu", "note": "The lattice lengths are the unstrained crystal's, and the bare levels the strained film's.", "hse06_gap_eV": 2.58, "r2scan_rvv10_gap_without_spin_orbit_coupling_eV": 1.58, "spin_orbit_coupling_included": true, "bare_ionisation_energy_eV": 4.46, "bare_electron_affinity_eV": 1.87}, "fit": "1 cell of BaCu₂O₂(001) on 2 of GeTe(100), with [010] along [001], in 35.3 Å² and 72 atoms; the film is strained by +4.4% and +4.4% in the plane and −3.3% along its normal", "values": {"valence_offset_eV": -1.61, "conduction_offset_eV": 0.69, "work_of_separation_J_per_m2": 1.07, "shortest_distance_across_A": 1.91, "interface_dipole_eV": -1.47, "alignment": "straddling (type I), with the lower conduction edge in GeTe and the higher valence edge in GeTe"}, "standard_errors": {}, "definitions": {"valence_offset_eV": "The film's valence edge less the substrate's.", "conduction_offset_eV": "The film's conduction edge less the substrate's.", "work_of_separation_J_per_m2": "The energy to part the interface into two relaxed slabs, with the film still strained.", "shortest_distance_across_A": "The shortest distance between an atom of the substrate and one of the film.", "interface_dipole_eV": "How far joining raises the film's levels against the substrate's, from where a common vacuum level puts them."}, "search": ["the learned potential PET-MAD, with D3's dispersion, relaxed 32 placings, and has a work of separation of 1.04 J/m² for this one", "GeTe ends, before relaxing and in one cell of its face, in GeTe, GeTe at 3.0 Å", "BaCu₂O₂ ends, before relaxing and in one cell of its face, in Cu, BaO₂ at 1.3 Å, Cu₂ at 2.5 Å (the cut goes through a plane of Cu₂, and leaves it partly filled, with Cu)"], "other_endings": [], "bonding": "shortest distance across 1.91 Å (O–Ge, the film's atom first); contacts within 1.17 times their covalent radii and 0.7 Å of both atoms' shortest: O–Ge 2.8 per nm² at 1.91 Å, Cu–Te 2.8 per nm² at 2.49 Å, Cu–Ge 2.8 per nm² at 2.53 Å, Ba–Te 2.8 per nm² at 3.34 Å, Ba–Ge 2.8 per nm² at 3.85 Å", "structure": {"cell_A": [[4.204, 4.204, 0.0], [-4.204, 4.204, 0.0], [0.0, 0.0, 56.0]], "symbols": "Ge Te Ge Te Ge Te Ge Te Ge Te Ge Te Ge Te Ge Te Ge Te Ge Te Ge Te Ge Te Ge Te Ge Te Ge Te Ge Te Cu O Ba O Cu Cu O Ba O Cu Cu O Ba O Cu Cu O Ba O Cu Cu O Ba O Cu Cu O Ba O Cu Cu O Ba O Cu Cu O Ba O Cu", "substrate_atoms": 32, "positions_from_the_learned_potential_A": [[2.1, 2.27, 7.7], [0.0, 8.29, 7.53], [-0.0, 0.09, 10.36], [-2.1, 6.2, 10.48], [2.1, 2.1, 13.5], [0.0, 0.0, 13.5], [0.0, 0.0, 16.48], [2.1, 2.1, 16.48], [2.1, 2.1, 19.45], [0.0, 0.0, 19.45], [0.0, 0.0, 22.42], [2.1, 2.1, 22.42], [1.95, 1.99, 25.28], [-4.14, 4.22, 25.37], [0.34, 7.75, 29.32], [-1.83, 6.07, 28.85], [-2.1, 2.27, 7.7], [0.0, 4.08, 7.53], [-0.0, 4.3, 10.36], [2.1, 6.2, 10.48], [2.1, 6.31, 13.5], [0.0, 4.2, 13.5], [-0.0, 4.2, 16.48], [2.1, 6.31, 16.48], [2.1, 6.31, 19.45], [-0.0, 4.2, 19.45], [-0.0, 4.2, 22.42], [2.1, 6.31, 22.42], [1.93, 6.36, 25.39], [0.07, 4.23, 25.48], [-0.04, 4.05, 28.27], [-1.86, 2.04, 28.18], [-0.5, 6.48, 48.38], [-2.09, 5.64, 48.46], [0.26, 3.03, 48.47], [2.46, 5.33, 48.06], [3.42, 4.26, 46.95], [1.4, 6.28, 46.98], [0.36, 7.41, 45.98], [-1.88, 5.17, 45.93], [0.22, 3.12, 45.82], [-0.85, 2.06, 44.74], [1.27, 4.17, 44.73], [2.3, 5.23, 43.63], [0.2, 7.33, 43.49], [-1.9, 5.23, 43.35], [-0.85, 4.18, 42.28], [1.25, 2.08, 42.28], [0.2, 3.13, 41.21], [2.3, 5.23, 41.06], [0.2, 7.33, 40.92], [-0.85, 6.28, 39.85], [-2.96, 4.18, 39.85], [-1.91, 5.23, 38.78], [0.2, 3.13, 38.64], [2.3, 5.23, 38.5], [3.35, 4.18, 37.43], [1.25, 6.28, 37.43], [0.2, 7.33, 36.36], [-1.9, 5.23, 36.22], [0.2, 3.12, 36.07], [-0.86, 2.08, 34.98], [1.24, 4.18, 34.98], [2.3, 5.23, 33.9], [0.17, 7.34, 33.78], [-2.11, 5.12, 33.74], [-0.9, 4.15, 32.78], [1.11, 2.11, 32.78], [0.23, 3.26, 31.71], [2.07, 5.03, 31.3], [0.61, 7.39, 31.16], [-2.41, 4.8, 30.9]], "relaxed_positions_A": [[2.1, 2.27, 7.7], [0.0, 8.29, 7.53], [-0.0, 0.09, 10.36], [-2.1, 6.2, 10.48], [2.1, 2.1, 13.5], [0.0, 0.0, 13.5], [0.0, 0.0, 16.48], [2.1, 2.1, 16.48], [2.1, 2.1, 19.45], [0.0, 0.0, 19.45], [0.0, 0.0, 22.42], [2.1, 2.1, 22.42], [1.93, 1.98, 25.28], [-4.18, 4.2, 25.37], [0.31, 7.76, 29.28], [-1.89, 6.08, 28.84], [-2.1, 2.27, 7.7], [0.0, 4.08, 7.53], [-0.0, 4.3, 10.36], [2.1, 6.2, 10.48], [2.1, 6.31, 13.5], [0.0, 4.2, 13.5], [0.0, 4.2, 16.48], [2.1, 6.31, 16.48], [2.1, 6.31, 19.45], [0.0, 4.2, 19.45], [0.0, 4.2, 22.42], [2.1, 6.31, 22.42], [1.89, 6.33, 25.38], [0.04, 4.2, 25.45], [-0.1, 4.02, 28.27], [-1.89, 2.0, 28.15], [-0.52, 6.49, 48.37], [-2.1, 5.65, 48.45], [0.24, 3.04, 48.47], [2.44, 5.34, 48.06], [3.4, 4.28, 46.95], [1.38, 6.29, 46.97], [0.35, 7.42, 45.97], [-1.9, 5.18, 45.92], [0.2, 3.13, 45.81], [-0.86, 2.07, 44.73], [1.25, 4.18, 44.73], [2.28, 5.24, 43.63], [0.18, 7.34, 43.48], [-1.92, 5.24, 43.34], [-0.87, 4.19, 42.27], [1.23, 2.09, 42.27], [0.18, 3.14, 41.2], [2.28, 5.24, 41.06], [0.18, 7.34, 40.92], [-0.87, 6.29, 39.85], [-2.97, 4.19, 39.85], [-1.92, 5.24, 38.78], [0.18, 3.14, 38.64], [2.29, 5.24, 38.49], [3.34, 4.19, 37.42], [1.23, 6.29, 37.42], [0.18, 7.34, 36.35], [-1.92, 5.24, 36.21], [0.18, 3.13, 36.07], [-0.87, 2.1, 34.98], [1.22, 4.19, 34.98], [2.27, 5.25, 33.91], [0.15, 7.35, 33.75], [-2.1, 5.15, 33.74], [-0.91, 4.17, 32.78], [1.11, 2.12, 32.76], [0.22, 3.27, 31.72], [2.06, 5.07, 31.28], [0.6, 7.41, 31.13], [-2.41, 4.78, 30.91]], "largest_force_eV_per_A": 0.011}, "notes_on_the_results": {"warnings": ["In the slab of BaCu₂O₂, the elements' potentials have shifted from the bulk's by amounts that differ by 0.29 eV, and their mean places its edges.", "BaCu₂O₂'s bare levels, and so the dipole, are those of its partly filled plane, and may be far from a real surface's. So may the line-up, where the crystals hardly bond.", "Alone, the slab of BaCu₂O₂ has rearranged, moving an atom of Cu by 1.2 Å, much as in the joined cell. Its bare levels are that slab's, and the work is measured against it."]}, "run_times": ["structure search with the learned potential PET-MAD and D3 (72 atoms): 156 s on 16 vCPUs (AMD EPYC).", "r²SCAN+rVV10 potentials and edges of a bulk crystal in our DFT code, 2 runs (2 to 10 atoms): 3 to 6 s each on 16 vCPUs (AMD EPYC).", "HSE06 band edges of a bulk crystal in our DFT code, 2 runs (2 to 10 atoms): 5 to 7 s each on 16 vCPUs (AMD EPYC).", "r²SCAN+rVV10 relaxation of a slab in our DFT code, 3 runs (32 to 72 atoms): 45 to 688 s each on 16 vCPUs (AMD EPYC, Intel Xeon).", "r²SCAN+rVV10 single point of a slab in our DFT code, 3 runs (32 to 72 atoms): 17 to 75 s each on 16 vCPUs (AMD EPYC)."]}